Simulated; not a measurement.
{"material": "I-42d AgAlS₂(110) on Pnnm In₄Se₃(100)", "family": "junctions of semiconductors and insulators", "design": {"substrate": "In4Se3", "film": "AgAlS2", "fit": 1}, "method": "One abrupt interface between two stoichiometric slabs in vacuum, at 0 K, with the film strained to the substrate. Indices are on the axes of each space group's standard setting. Each crystal was relaxed beforehand in r²SCAN+rVV10 in VASP. The learned potential PET-MAD ranked its faces and endings, and with D3 chose the arrangement, and but for magnetic metals and some other magnets set the film's thinning and inner displacements and each slab's far face, which DFT holds as they are. r²SCAN+rVV10 in our DFT code (PAW, 480 eV, dipole correction) relaxed up to 6 Å on each side of the interface, and the same atoms of each slab alone, for up to three pairs of endings. The values are those of the pair with the highest work of separation less the cost of its two cuts, which is the potential's less what the bare slabs gain in DFT. Band edges are those of the unstrained bulk crystals in HSE06, plus any spin–orbit shift from r²SCAN in VASP, lined up by the atoms' potentials in each slab's middle, and followed to the interface along any field there.", "check_against_measurements": {"summary": "The valence offsets were compared with published measurements on 103 pairs, whatever face was measured, and the conduction offsets on 40, many of them derived from measured gaps. They were 0.91 and 0.93 eV off (root mean square). Half of the valence offsets were within 0.38 eV, but 19 missed by over 1 eV, and the worst by 3.9 eV. Sorted afterwards, those with a face that is said to be made neutral by a partly filled plane, or with a warning of a field, did no better than predicting no change, and those with a gap of over 6 eV were about 1.2 eV off. The work and the dipole are unchecked. About a fifth of the library was added after this comparison: most of its magnets, ordered alloys and semimetals, every crystal of over 24 atoms, and those with Pr, Nd or a noble gas.", "properties": {"valence offset": {"bar": "missed, with a mean error in a change of 0.92 eV, against a bar of 0.35 and 1.76 for predicting no change", "least_change_taken_as_resolved": "0.95 eV"}, "conduction offset": {"bar": "missed, with a mean error in a change of 0.70 eV, against a bar of 0.35 and 1.42 for predicting no change", "least_change_taken_as_resolved": "0.95 eV"}}}, "known_limit": "Our DFT code often warns that a k-mesh, which is shifted off Γ, lacks the crystal's symmetry. For 107 bulk crystals with that warning, the HSE06 gaps were within 0.1 eV of VASP's. Its effect on the slabs is untested.", "warnings": ["Only those faces of In₄Se₃ that have small cells were tried, so it may have one of lower energy.", "Nothing tests how far the two crystals would react in time, or whether this interface could be grown. Other faces, endings or oxygen contents can give very different values."], "substrate": {"formula": "In4Se3", "space_group": "Pnnm", "lattice_lengths_A": [12.372, 15.444, 4.085], "face": "(100)", "cells_in_the_ending": 1, "outer_planes_before_relaxing": "In₂Se₃, In at 0.7 Å, In at 1.7 Å, In at 2.3 Å", "on_the_relaxed_bare_face": "each element's outermost atom lies at a depth of 0.0 Å for Se and 1.1 Å for In", "hse06_gap_eV": 0.62, "r2scan_rvv10_gap_without_spin_orbit_coupling_eV": 0.45, "spin_orbit_coupling_included": true, "bare_ionisation_energy_eV": 5.56, "bare_electron_affinity_eV": 4.93}, "film": {"formula": "AgAlS2", "space_group": "I-42d", "lattice_lengths_A": [5.707, 5.707, 10.278], "face": "(110)", "cells_in_the_ending": 1, "outer_planes_before_relaxing": "AgAlS, S at 0.4 Å, AgAlS at 2.1 Å, S at 2.4 Å", "on_the_relaxed_bare_face": "each element's outermost atom lies at a depth of 0.0 Å for S, 0.9 Å for Ag and 1.0 Å for Al", "note": "The lattice lengths are the unstrained crystal's, and the bare levels the strained film's.", "hse06_gap_eV": 3.19, "r2scan_rvv10_gap_without_spin_orbit_coupling_eV": 2.51, "spin_orbit_coupling_included": true, "bare_ionisation_energy_eV": 6.93, "bare_electron_affinity_eV": 3.74}, "fit": "3 cells of AgAlS₂(110) on 2 of In₄Se₃(100), with [1-10] along [001], in 126.2 Å² and 220 atoms; the film is strained by +1.2% and +0.2% in the plane and −0.5% along its normal", "values": {"valence_offset_eV": -1.39, "conduction_offset_eV": 1.18, "work_of_separation_J_per_m2": 1.06, "shortest_distance_across_A": 2.41, "interface_dipole_eV": -0.02, "alignment": "straddling (type I), with the lower conduction edge in In₄Se₃ and the higher valence edge in In₄Se₃"}, "standard_errors": {}, "definitions": {"valence_offset_eV": "The film's valence edge less the substrate's.", "conduction_offset_eV": "The film's conduction edge less the substrate's.", "work_of_separation_J_per_m2": "The energy to part the interface into two relaxed slabs, with the film still strained.", "shortest_distance_across_A": "The shortest distance between an atom of the substrate and one of the film.", "interface_dipole_eV": "How far joining raises the film's levels against the substrate's, from where a common vacuum level puts them."}, "search": ["the learned potential PET-MAD, with D3's dispersion, relaxed 48 placings of 3 pairs of endings, and has a work of separation of 1.06 J/m² for this one", "In₄Se₃ ends, before relaxing and in one cell of its face, in In₂Se₃, In at 0.7 Å, In at 1.7 Å, In at 2.3 Å", "AgAlS₂ ends, before relaxing and in one cell of its face, in AgAlS, S at 0.4 Å, AgAlS at 2.1 Å, S at 2.4 Å"], "other_endings": ["in the same DFT with In₄Se₃ ending in In, In at 1.0 Å, In₂Se₃ at 1.5 Å, which ranks 0.43 J/m² behind: valence offset −1.22 eV, conduction offset +1.35 eV, dipole +1.12 eV and work of separation 0.59 J/m², with a bare ionisation energy of 4.60 eV for In₄Se₃ and S–In nearest across (its joined cell's furthest atom, of In, moved 0.93 Å)", "in the same DFT with In₄Se₃ ending in In, In at 1.6 Å, In₂Se₃ at 2.2 Å, which ranks 0.56 J/m² behind: valence offset −1.24 eV, conduction offset +1.33 eV, dipole +1.10 eV and work of separation 0.51 J/m², with a bare ionisation energy of 4.59 eV for In₄Se₃ and S–In nearest across (its joined cell's furthest atom, of In, moved 1.99 Å; less sure, for a rearranged joined cell and a rearranged bare slab)"], "bonding": "shortest distance across 2.41 Å (Al–Se, the film's atom first); contacts within 1.17 times their covalent radii and 0.7 Å of both atoms' shortest: Al–Se 2.4 per nm² at 2.41–2.44 Å, S–In 4.0 per nm² at 2.51–2.69 Å, Ag–Se 2.4 per nm² at 2.60–2.65 Å", "structure": {"cell_A": [[-8.17, 0.0, 0.0], [-4.085, -15.444, 0.0], [0.0, 0.0, 56.0]], "symbols": "In Se Se In Se In In In In Se In Se Se In In Se Se In Se In In In In Se In Se Se In In Se Se In Se In In In In Se In Se Se In In Se Se In Se In In In In Se In Se Se In In Se Se In Se In In In In Se In Se Se In In Se Se In Se In In In In Se In Se Se In In Se Se In Se In In In In Se In Se Se In In Se Se In Se In In In In Se In Se Se In S Ag Al S S Ag Al S S Ag Al S S Ag Al S S Ag Al S S Ag Al S S Ag Al S S Ag Al S S Ag Al S S Ag Al S S Ag Al S S Ag Al S S Ag Al S S Ag Al S S Ag Al S S Ag Al S S Ag Al S S Ag Al S S Ag Al S S Ag Al S S Ag Al S S Ag Al S S Ag Al S S Ag Al S S Ag Al S S Ag Al S S Ag Al S", "substrate_atoms": 112, "positions_from_the_learned_potential_A": [[-6.14, -12.87, 8.27], [-8.26, -8.92, 7.62], [-8.15, -14.05, 7.18], [-6.22, -7.32, 8.27], [-8.19, -3.59, 7.68], [-5.36, -1.04, 8.47], [-6.15, -4.58, 9.02], [-5.64, -10.39, 9.52], [-6.01, -13.92, 11.08], [-8.07, -11.83, 11.33], [-6.16, -8.31, 11.38], [-8.16, -1.47, 11.44], [-8.18, -6.63, 11.54], [-6.13, -3.28, 11.51], [-8.17, -10.98, 13.77], [-6.13, -14.31, 13.83], [-6.13, -9.22, 13.89], [-8.17, -0.54, 13.98], [-6.13, -4.19, 14.03], [-8.17, -6.58, 14.45], [-8.17, -2.89, 15.44], [-8.17, -12.55, 16.07], [-8.17, -8.86, 17.06], [-6.13, -11.25, 17.48], [-8.17, -14.91, 17.53], [-6.13, -6.22, 17.62], [-6.13, -1.13, 17.68], [-8.17, -4.47, 17.75], [-6.13, -12.19, 19.95], [-8.17, -8.86, 20.01], [-8.17, -13.95, 20.07], [-6.13, -7.19, 20.16], [-8.17, -3.53, 20.22], [-6.13, -1.14, 20.64], [-6.13, -4.83, 21.63], [-6.13, -10.61, 22.26], [-6.13, -14.3, 23.25], [-8.17, -11.92, 23.66], [-6.13, -8.26, 23.72], [-8.17, -1.5, 23.81], [-8.17, -6.59, 23.87], [-6.13, -3.26, 23.93], [-8.19, -10.97, 26.13], [-6.13, -14.29, 26.23], [-6.13, -9.22, 26.26], [-8.18, -0.53, 26.34], [-6.12, -4.2, 26.4], [-8.17, -6.63, 26.79], [-8.15, -2.9, 27.74], [-8.08, -12.53, 28.43], [-8.2, -8.95, 29.51], [-6.14, -11.22, 29.82], [-8.25, -14.84, 29.93], [-6.16, -6.21, 30.21], [-6.13, -1.12, 29.84], [-8.25, -4.51, 29.98], [-10.23, -12.87, 8.27], [-4.17, -8.92, 7.62], [-4.07, -14.05, 7.18], [-2.13, -7.32, 8.27], [-4.11, -3.59, 7.68], [-1.28, -1.04, 8.47], [-2.07, -4.58, 9.02], [-9.72, -10.39, 9.52], [-10.1, -13.92, 11.08], [-3.99, -11.83, 11.33], [-10.25, -8.31, 11.38], [-4.08, -1.47, 11.44], [-4.1, -6.63, 11.54], [-2.04, -3.28, 11.51], [-4.09, -10.98, 13.77], [-10.21, -14.31, 13.83], [-10.21, -9.22, 13.89], [-4.09, -0.54, 13.98], [-2.04, -4.19, 14.03], [-4.09, -6.58, 14.45], [-4.09, -2.89, 15.44], [-4.09, -12.55, 16.07], [-4.09, -8.86, 17.06], [-10.21, -11.25, 17.48], [-4.09, -14.91, 17.53], [-2.04, -6.22, 17.62], [-2.04, -1.13, 17.68], [-4.09, -4.47, 17.75], [-10.21, -12.19, 19.95], [-4.09, -8.86, 20.01], [-4.09, -13.95, 20.07], [-2.04, -7.19, 20.16], [-4.09, -3.53, 20.22], [-2.04, -1.14, 20.64], [-2.04, -4.83, 21.63], [-10.21, -10.61, 22.26], [-10.21, -14.3, 23.25], [-4.09, -11.92, 23.66], [-10.21, -8.26, 23.72], [-4.09, -1.5, 23.81], [-4.09, -6.59, 23.87], [-2.04, -3.26, 23.93], [-4.08, -10.98, 26.15], [-10.22, -14.32, 26.2], [-10.22, -9.2, 26.27], [-4.09, -0.52, 26.34], [-2.05, -4.23, 26.39], [-4.06, -6.69, 26.82], [-4.1, -2.9, 27.77], [-4.16, -12.5, 28.49], [-4.11, -8.94, 29.47], [-10.22, -11.37, 30.02], [-4.04, -14.87, 29.95], [-2.04, -6.25, 29.91], [-2.06, -1.1, 30.13], [-4.03, -4.57, 30.01], [-3.92, -13.72, 48.82], [-6.03, -12.88, 47.86], [-10.4, -12.92, 47.78], [-8.4, -13.81, 48.16], [-10.33, -11.12, 46.46], [-8.12, -9.62, 46.53], [-4.08, -9.91, 46.32], [-6.0, -0.79, 46.08], [-8.0, -13.74, 44.47], [-10.23, -12.49, 44.29], [-6.16, -12.45, 44.29], [-4.3, -13.74, 44.15], [-6.34, -0.85, 42.47], [-4.11, -9.88, 42.28], [-4.11, -15.03, 42.29], [-10.06, -11.15, 42.11], [-3.93, -13.72, 40.46], [-6.15, -12.45, 40.28], [-10.24, -12.45, 40.28], [-8.38, -13.72, 40.1], [-10.42, -11.15, 38.45], [-8.2, -9.88, 38.27], [-4.11, -9.88, 38.27], [-5.97, -0.85, 38.1], [-8.03, -13.68, 36.48], [-10.25, -12.39, 36.21], [-6.16, -12.44, 36.26], [-4.29, -13.71, 36.07], [-6.35, -0.86, 34.44], [-8.22, -15.07, 34.41], [-8.19, -9.89, 34.2], [-10.06, -11.14, 33.97], [-3.89, -13.73, 32.37], [-6.16, -12.4, 32.16], [-10.1, -12.49, 32.16], [-8.31, -13.81, 32.24], [-3.92, -3.42, 48.82], [-6.03, -2.59, 47.86], [-2.23, -2.62, 47.78], [-8.4, -3.52, 48.16], [-2.16, -0.82, 46.46], [-4.03, -14.76, 46.53], [-8.17, -15.06, 46.32], [-1.92, -5.94, 46.08], [-8.0, -3.45, 44.47], [-2.06, -2.19, 44.29], [-6.16, -2.15, 44.29], [-4.3, -3.44, 44.15], [-2.25, -6.0, 42.47], [-8.2, -15.03, 42.28], [-4.11, -4.73, 42.29], [-1.89, -0.85, 42.11], [-3.93, -3.43, 40.46], [-6.15, -2.16, 40.28], [-2.07, -2.16, 40.28], [-8.38, -3.42, 40.1], [-2.25, -0.85, 38.45], [-4.11, -15.03, 38.27], [-8.2, -15.03, 38.27], [-1.89, -6.0, 38.1], [-8.02, -3.4, 36.47], [-2.07, -2.13, 36.26], [-6.15, -2.16, 36.28], [-4.28, -3.41, 36.07], [-2.25, -6.02, 34.45], [-8.2, -4.83, 34.4], [-4.11, -15.02, 34.24], [-1.9, -0.82, 34.06], [-3.89, -3.43, 32.4], [-6.13, -2.1, 32.25], [-1.93, -2.18, 32.27], [-8.3, -3.48, 32.26], [-8.01, -8.57, 48.82], [-10.12, -7.74, 47.86], [-6.32, -7.77, 47.78], [-4.32, -8.66, 48.16], [-6.25, -5.97, 46.46], [-4.03, -4.47, 46.53], [-8.17, -4.76, 46.32], [-6.0, -11.09, 46.08], [-3.92, -8.6, 44.47], [-6.14, -7.34, 44.29], [-2.08, -7.3, 44.29], [-8.39, -8.59, 44.15], [-6.34, -11.15, 42.47], [-8.2, -4.73, 42.28], [-8.2, -9.88, 42.29], [-5.97, -6.0, 42.11], [-8.01, -8.58, 40.46], [-2.07, -7.3, 40.28], [-6.16, -7.3, 40.28], [-4.29, -8.57, 40.1], [-6.34, -6.0, 38.45], [-4.11, -4.73, 38.27], [-8.2, -4.73, 38.27], [-5.97, -11.15, 38.1], [-3.94, -8.57, 36.45], [-6.19, -7.33, 36.28], [-2.07, -7.32, 36.28], [-8.39, -8.61, 36.06], [-6.34, -11.18, 34.41], [-4.12, -9.93, 34.34], [-4.1, -4.76, 34.27], [-5.96, -5.99, 34.1], [-7.96, -8.56, 32.4], [-2.1, -7.38, 32.3], [-6.01, -7.39, 32.33], [-4.26, -8.71, 32.14]], "relaxed_positions_A": [[-6.14, -12.87, 8.27], [-8.26, -8.92, 7.62], [-8.15, -14.05, 7.18], [-6.22, -7.32, 8.27], [-8.19, -3.59, 7.68], [-5.36, -1.04, 8.47], [-6.15, -4.58, 9.02], [-5.64, -10.39, 9.52], [-6.01, -13.92, 11.08], [-8.07, -11.83, 11.33], [-6.16, -8.31, 11.38], [-8.16, -1.47, 11.44], [-8.18, -6.63, 11.54], [-6.13, -3.28, 11.51], [-8.17, -10.98, 13.77], [-6.13, -14.31, 13.83], [-6.13, -9.22, 13.89], [-8.17, -0.54, 13.98], [-6.13, -4.19, 14.03], [-8.17, -6.58, 14.45], [-8.17, -2.89, 15.44], [-8.17, -12.55, 16.07], [-8.17, -8.86, 17.06], [-6.13, -11.25, 17.48], [-8.17, -14.91, 17.53], [-6.13, -6.22, 17.62], [-6.13, -1.13, 17.68], [-8.17, -4.47, 17.75], [-6.13, -12.19, 19.95], [-8.17, -8.86, 20.01], [-8.17, -13.95, 20.07], [-6.13, -7.19, 20.16], [-8.17, -3.53, 20.22], [-6.13, -1.14, 20.64], [-6.13, -4.83, 21.63], [-6.13, -10.61, 22.26], [-6.13, -14.3, 23.25], [-8.17, -11.92, 23.66], [-6.13, -8.26, 23.72], [-8.17, -1.5, 23.81], [-8.17, -6.59, 23.87], [-6.13, -3.26, 23.93], [-8.19, -10.99, 26.13], [-6.13, -14.28, 26.21], [-6.13, -9.25, 26.25], [-8.18, -0.52, 26.34], [-6.12, -4.19, 26.39], [-8.16, -6.61, 26.81], [-8.16, -2.91, 27.73], [-8.1, -12.51, 28.47], [-8.23, -8.95, 29.49], [-6.15, -11.19, 29.84], [-8.25, -14.85, 29.94], [-6.16, -6.19, 30.23], [-6.13, -1.12, 29.85], [-8.26, -4.52, 29.98], [-10.23, -12.87, 8.27], [-4.17, -8.92, 7.62], [-4.07, -14.05, 7.18], [-2.13, -7.32, 8.27], [-4.11, -3.59, 7.68], [-1.28, -1.04, 8.47], [-2.07, -4.58, 9.02], [-9.72, -10.39, 9.52], [-10.1, -13.92, 11.08], [-3.99, -11.83, 11.33], [-10.25, -8.31, 11.38], [-4.08, -1.47, 11.44], [-4.1, -6.63, 11.54], [-2.04, -3.28, 11.51], [-4.09, -10.98, 13.77], [-10.21, -14.31, 13.83], [-10.21, -9.22, 13.89], [-4.09, -0.54, 13.98], [-2.04, -4.19, 14.03], [-4.09, -6.58, 14.45], [-4.09, -2.89, 15.44], [-4.09, -12.55, 16.07], [-4.09, -8.86, 17.06], [-10.21, -11.25, 17.48], [-4.09, -14.91, 17.53], [-2.04, -6.22, 17.62], [-2.04, -1.13, 17.68], [-4.09, -4.47, 17.75], [-10.21, -12.19, 19.95], [-4.09, -8.86, 20.01], [-4.09, -13.95, 20.07], [-2.04, -7.19, 20.16], [-4.09, -3.53, 20.22], [-2.04, -1.14, 20.64], [-2.04, -4.83, 21.63], [-10.21, -10.61, 22.26], [-10.21, -14.3, 23.25], [-4.09, -11.92, 23.66], [-10.21, -8.26, 23.72], [-4.09, -1.5, 23.81], [-4.09, -6.59, 23.87], [-2.04, -3.26, 23.93], [-4.07, -10.99, 26.15], [-10.22, -14.32, 26.2], [-10.21, -9.21, 26.25], [-4.08, -0.52, 26.34], [-2.05, -4.23, 26.38], [-4.09, -6.67, 26.84], [-4.1, -2.9, 27.76], [-4.17, -12.47, 28.53], [-4.1, -8.93, 29.44], [-10.22, -11.36, 30.06], [-4.03, -14.87, 29.96], [-2.04, -6.26, 29.93], [-2.06, -1.08, 30.15], [-4.03, -4.57, 30.01], [-3.92, -13.72, 48.83], [-6.02, -12.89, 47.87], [-10.4, -12.92, 47.79], [-8.4, -13.82, 48.18], [-10.33, -11.12, 46.48], [-8.11, -9.62, 46.54], [-4.07, -9.91, 46.34], [-6.0, -0.8, 46.09], [-8.0, -13.75, 44.48], [-10.22, -12.49, 44.3], [-6.15, -12.45, 44.31], [-4.29, -13.74, 44.16], [-6.33, -0.85, 42.48], [-4.11, -9.88, 42.3], [-4.11, -15.03, 42.3], [-10.05, -11.15, 42.13], [-3.92, -13.73, 40.47], [-6.15, -12.46, 40.3], [-10.23, -12.46, 40.3], [-8.37, -13.72, 40.12], [-10.42, -11.15, 38.47], [-8.19, -9.88, 38.28], [-4.11, -9.88, 38.29], [-5.97, -0.86, 38.11], [-8.03, -13.69, 36.49], [-10.25, -12.39, 36.22], [-6.15, -12.44, 36.27], [-4.29, -13.71, 36.08], [-6.35, -0.87, 34.46], [-8.23, -15.07, 34.41], [-8.19, -9.89, 34.21], [-10.06, -11.14, 33.99], [-3.88, -13.73, 32.38], [-6.13, -12.38, 32.16], [-10.09, -12.49, 32.19], [-8.3, -13.81, 32.24], [-3.92, -3.43, 48.83], [-6.02, -2.59, 47.87], [-2.23, -2.63, 47.79], [-8.4, -3.52, 48.18], [-2.16, -0.83, 46.48], [-4.02, -14.77, 46.54], [-8.16, -15.06, 46.34], [-1.91, -5.95, 46.09], [-8.0, -3.45, 44.48], [-2.05, -2.19, 44.3], [-6.15, -2.16, 44.31], [-4.29, -3.45, 44.16], [-2.24, -6.0, 42.48], [-8.19, -15.03, 42.3], [-4.11, -4.73, 42.3], [-1.88, -0.86, 42.13], [-3.92, -3.43, 40.47], [-6.15, -2.16, 40.3], [-2.06, -2.16, 40.3], [-8.37, -3.43, 40.12], [-2.24, -0.85, 38.47], [-4.11, -15.03, 38.28], [-8.19, -15.03, 38.29], [-1.88, -6.01, 38.11], [-8.01, -3.42, 36.48], [-2.06, -2.14, 36.26], [-6.15, -2.16, 36.29], [-4.28, -3.41, 36.08], [-2.25, -6.03, 34.46], [-8.2, -4.83, 34.38], [-4.11, -15.02, 34.26], [-1.89, -0.82, 34.08], [-3.87, -3.43, 32.41], [-6.1, -2.1, 32.26], [-1.93, -2.18, 32.3], [-8.3, -3.47, 32.26], [-8.0, -8.58, 48.83], [-10.11, -7.74, 47.87], [-6.31, -7.77, 47.79], [-4.31, -8.67, 48.18], [-6.24, -5.97, 46.48], [-4.02, -4.47, 46.54], [-8.16, -4.76, 46.34], [-6.0, -11.09, 46.09], [-3.91, -8.6, 44.48], [-6.14, -7.34, 44.3], [-2.07, -7.31, 44.31], [-8.38, -8.59, 44.16], [-6.33, -11.15, 42.48], [-8.19, -4.74, 42.3], [-8.19, -9.88, 42.3], [-5.97, -6.01, 42.13], [-8.01, -8.58, 40.47], [-2.06, -7.31, 40.3], [-6.15, -7.31, 40.3], [-4.29, -8.57, 40.12], [-6.33, -6.0, 38.47], [-4.11, -4.74, 38.28], [-8.19, -4.73, 38.29], [-5.97, -11.15, 38.11], [-3.93, -8.58, 36.47], [-6.18, -7.34, 36.28], [-2.07, -7.32, 36.29], [-8.39, -8.61, 36.07], [-6.35, -11.18, 34.42], [-4.13, -9.92, 34.32], [-4.09, -4.76, 34.28], [-5.95, -6.0, 34.11], [-7.96, -8.58, 32.39], [-2.09, -7.41, 32.32], [-6.01, -7.4, 32.34], [-4.26, -8.71, 32.11]], "largest_force_eV_per_A": 0.02}, "run_times": ["structure search with the learned potential PET-MAD and D3 (220 atoms): 460 s on 16 vCPUs (AMD EPYC).", "r²SCAN+rVV10 potentials and edges of a bulk crystal in our DFT code, 2 runs (8 to 28 atoms): 5 to 11 s each on 16 vCPUs (AMD EPYC).", "HSE06 band edges of a bulk crystal in our DFT code (28 atoms): 13 s on 60 vCPUs (AMD EPYC).", "HSE06 band edges of a bulk crystal in our DFT code (8 atoms): 9 s on 16 vCPUs (AMD EPYC).", "r²SCAN+rVV10 relaxation of a slab in our DFT code, 7 runs (108 to 220 atoms): 175 to 2,011 s each on 16 vCPUs (Intel Xeon).", "r²SCAN+rVV10 single point of a slab in our DFT code, 3 runs (220 atoms): 320 to 457 s each on 60 vCPUs (Intel Xeon).", "r²SCAN+rVV10 single point of a slab in our DFT code, 4 runs (108 to 112 atoms): 108 to 308 s each on 16 vCPUs (Intel Xeon)."]}